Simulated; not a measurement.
{"title": "N (adatom) + Sb (top layer) → N (top layer) + Sb (adatom), on GaSb(110)", "sort": "incorporation of an adatom", "process": "epitaxy on GaSb from the vapour, or its doping, pretreatment or contamination", "equation": "N (adatom) + Sb (top layer) → N (top layer) + Sb (adatom)", "surface": "GaSb(110): unreconstructed, and the face of cleavage rather than the usual one of growth. It is clean.", "series": [{"series": "incorporation of an adatom, as the dopant changes (its sublattice: anion sites; crystal: GaSb; face: (110); cover: none)", "what_changes": "the dopant", "here": "N"}, {"series": "incorporation of an adatom, as the crystal changes (dopant: N; its sublattice: anion sites; face: (110); cover: none)", "what_changes": "the crystal", "here": "GaSb"}], "method": {"slab": "The slab has 5 atomic layers, and was built at the bulk's r²SCAN+rVV10 lattice constants. Its lowest layer is held, as is the underside's ending of H. The top's reconstruction and cover were chosen, and weren't tested against others. For this record DFT relaxed all but the 24 held atoms of the slab's 73 (Ga₃₀Sb₃₀NH₁₂), in a periodic cell of 12.95 by 12.21 Å at 90° (1.58 nm²) that is 25 Å high.", "dft": "Plane-wave PAW DFT in our DFT code, with a cutoff of 510 eV (around which the plane waves fade out), a 2×2 mesh of k-points shifted from Γ by 0.5 and 0.5 of a step, Gaussian smearing of 0.02 eV and a dipole correction. Structures were converged on r²SCAN+rVV10's own forces, to 0.03 eV/Å unless a doubt says otherwise, by our optimiser, in which a learned potential only chooses the next point. Each energy is then a single point with a search for lower electronic states, magnetic ones included. The values in HSE06-D3(BJ), rev-vdW-DF2 and RPBE are such single points on r²SCAN+rVV10's structures, and not those methods' own minima or saddles. RPBE has no dispersion term, so can put a state that dispersion binds, as it does a large adsorbed molecule, far too high.", "search": "Where a state's sites or forms were searched, that was done with the potential PET-MAD (PET-MAD-S 1.6, learned from r²SCAN without spin), with D3(BJ) added. DFT relaxed the lowest few, and its lowest is given, passing over any that were seen to have split or swapped atoms. A lower form may exist."}, "known_errors": ["This sort of energy hasn't been checked against measurements.", "On our structures, mostly of non-metals, VASP's single points repeated 133 of r²SCAN+rVV10's barriers to 0.008 eV on average (1% of their mean size), and 159 reaction energies to 0.012 eV (1%). A finer k-mesh moved such values by under 0.01 eV on average (under 1%), and by 0.17 eV at most.", "Energies are electronic ones, extrapolated to no smearing, with no zero-point, thermal or entropy terms and no spin–orbit coupling. They hold for this slab and coverage, and the slab's size wasn't varied for this case."], "doubts": ["Some of these results are doubtful; see the notes after them."], "values": [{"quantity": "incorporation energy", "definition": "The change in energy as an adatom of N and one Sb atom of the top layer swap roles, which is negative where that is favoured. Each adatom is in the lowest place that was found near the site, other than those in which it enters the lattice, which can be lower. No path between the two was calculated.", "eV": {"r²SCAN+rVV10": -0.92, "HSE06-D3(BJ)": -0.88, "rev-vdW-DF2": -0.75, "RPBE": -0.81}, "agreement": "The slab's 3 methods with dispersion agree on the sign, and span 0.17 eV, or 18% of r²SCAN+rVV10's value. RPBE, without dispersion, has the same sign as r²SCAN+rVV10."}], "states": {"about": "All of these are r²SCAN+rVV10's, unless a key names another method. An atom's number is its place in the cell, and a bonded neighbour is any atom within about 1.3 times the sum of the covalent radii, which at a saddle can be a mere contact. Atoms' moments are Hirshfeld's. A slab's gap and edges are those of the whole thin slab at its k-points, surface states and underside included, so they aren't the material's own. Those points omit Γ, so they can overstate even the slab's gap, and serve only to compare states. The dipole is the whole cell's, and is positive where its positive end is on top.", "each": [{"state": "N as an adatom", "formula": "Ga₃₀Sb₃₀NH₁₂", "forms_relaxed_by_dft": 3, "bonded_neighbours_Å": {"N73": "Ga7 1.89, Ga8 1.89, Sb4 2.10", "Sb4": "N73 2.10, Ga16 2.63, Ga8 3.11, Ga7 3.14"}, "bader_charges_e": {"N73": -1.5, "Sb4": 0.41}, "moments_muB": {"cell": 1.0, "Sb4": 0.6}, "gap_eV": {"r²SCAN+rVV10": 0.65, "HSE06-D3(BJ)": 0.98}, "band_edges_from_the_vacuum_eV": {"r²SCAN+rVV10": {"highest_filled": -4.96, "lowest_empty": -4.31}, "HSE06-D3(BJ)": {"highest_filled": -5.1, "lowest_empty": -4.12}}, "dipole_e_Å": 0.04, "positions_Å": "Sb4 2.20 3.42 16.45; Ga7 0.39 5.85 15.63; Ga8 3.94 5.86 15.63; Ga16 2.15 2.80 13.90; N73 2.16 5.49 16.17"}, {"state": "N in the top layer, and the Sb atom that it displaced as an adatom nearby", "formula": "Ga₃₀Sb₃₀NH₁₂", "forms_relaxed_by_dft": 7, "bonded_neighbours_Å": {"Sb73": "Ga9 2.60, Sb5 2.82", "N4": "Ga8 1.86, Ga7 1.86, Ga16 1.93"}, "bader_charges_e": {"Sb73": -0.09, "N4": -1.54}, "moments_muB": {"cell": 1.0, "Sb73": 0.73}, "gap_eV": {"r²SCAN+rVV10": 0.96, "HSE06-D3(BJ)": 1.29}, "band_edges_from_the_vacuum_eV": {"r²SCAN+rVV10": {"highest_filled": -4.98, "lowest_empty": -4.03}, "HSE06-D3(BJ)": {"highest_filled": -5.13, "lowest_empty": -3.84}}, "dipole_e_Å": 0.07, "positions_Å": "N4 2.00 4.52 15.18; Sb5 5.75 3.98 16.37; Ga7 13.29 5.36 15.26; Ga8 3.69 5.28 15.33; Ga9 9.12 5.90 15.92; Ga16 2.08 3.08 13.91; Sb73 6.99 6.31 17.35"}]}, "notes_on_the_results": {"doubts": ["The slab is bonded otherwise in the state “N in the top layer, and the Sb atom that it displaced as an adatom nearby” than in “N as an adatom” (Sb5–Ga9 parted), so the energy between them includes that rebuilding."]}, "run_times": ["relaxations with the learned potential PET-MAD and D3(BJ), 2 runs (73 atoms): 109 to 181 s each on 8 vCPUs (AMD EPYC).", "r²SCAN+rVV10 relaxation in our DFT code, with the learned potential PET-MAD choosing the steps, 10 runs (73 atoms): 274 to 2,522 s each on 16 vCPUs (AMD EPYC, Intel Xeon).", "r²SCAN+rVV10 single point in our DFT code, with a search for lower electronic states, 10 runs (73 atoms): 168 to 555 s each on 16 vCPUs (AMD EPYC, Intel Xeon).", "rev-vdW-DF2 single point in our DFT code, with a search for lower electronic states, 2 runs (73 atoms): 162 s each on 16 vCPUs (Intel Xeon).", "RPBE single point in our DFT code, with a search for lower electronic states, 2 runs (73 atoms): 253 to 255 s each on 16 vCPUs (Intel Xeon).", "HSE06-D3(BJ) single point in our DFT code, with a search for lower electronic states, 2 runs (73 atoms): 24 to 29 s each on one H100."]}